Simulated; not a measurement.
{"formula": "Ba3Sr2Ti5O15", "space_group": "C2/m", "property": "the gap and the moments in a hybrid functional", "method": {"name": "a hybrid functional, starting from the crystal as relaxed in r²SCAN", "program": "dft", "settings": {"hybrid": "r2SCAN0"}, "run_in": "r²SCAN0", "as_run": ["The DFT code calculated the crystal as relaxed in r²SCAN, with no atom moved, in r²SCAN0, which has 25% exact exchange at every range, with the rest of exchange and correlation from r²SCAN."], "in_general": "Bands and any moments are made self-consistent in the hybrid from the ground state's magnetic order, with atoms held and without spin–orbit coupling. The less a crystal screens, the more exact exchange it needs. In our tests against 125 nonmagnetic solids' measured gaps, HSE06 was mostly nearer where PBE0 gave under 5 eV, which averaged 0.5 too wide. PBE0 was nearer above. Beyond 6.5 eV both fell short. The DFT code gives the levels and the moments, and our own scripts find the band edges among them.", "caveats": ["The real crystal has Ba and Sr at random. This is an ordered model of it, in a supercell of five formula units, which isn't cubic."]}, "notes": ["The DFT code calculated the crystal as relaxed in r²SCAN, with no atom moved, in r²SCAN0, which has 25% exact exchange at every range, with the rest of exchange and correlation from r²SCAN."], "values": {"band_gap_by_r²SCAN0_in_eV": 4.3}, "structure": {"cell": {"a": 16.79, "b": 5.602, "c": 6.861, "beta": 105.8}, "sites": [["Ba", "2a", 0, 0, 0], ["Ba", "4i", 0.4002, 0, 0.6016], ["Sr", "4i", 0.1997, 0, 0.8006], ["Ti", "2c", 0, 0, 0.5], ["Ti", "4i", 0.2011, 0, 0.2999], ["Ti", "4i", 0.3978, 0, 0.0995], ["O", "2b", 0, 0.5, 0], ["O", "4f", 0.25, 0.25, 0.5], ["O", "4i", 0.1006, 0, 0.3996], ["O", "4i", 0.2994, 0, 0.1989], ["O", "8j", 0.0523, 0.2475, 0.7002], ["O", "8j", 0.1533, 0.2504, 0.0971]], "relaxed_in": "r²SCAN", "starting_structure": "a guess, made by putting Sr on some of the Ba sites of a supercell of BaTiO3"}, "notes_on_the_results": {"notes": ["Band gap (r²SCAN0): 4.30 eV, indirect, from the zone-boundary point k = (1, 0, −0.5) to Γ. The least direct gap is 4.43 eV, at a point near k = (0.1, 0.06, 0.11). r²SCAN's own gap is 2.20 eV, and its least direct gap is 2.32 eV. Here k is in the reciprocal axes of the conventional cell."]}, "run_times": {"this_calculation": ["r²SCAN0 single point with band energies (25 atoms, 36 k-points, bands at 10 k-points): 64 s on 16 vCPUs (AMD EPYC)."]}}